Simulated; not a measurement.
{"subject": "a clean grain boundary", "material": "Al3Sc (L12)", "boundary": "Σ19 (532)[-111] symmetric tilt boundary", "method": "Plane-wave PAW DFT in our DFT code, at 0 K, without vibrations or spin–orbit coupling. The cell is a periodic bicrystal of 144 atoms, with two equivalent boundaries about 12 Å apart. r²SCAN relaxed its atoms (to 0.01 eV/Å, from a shaken start in place of the program's test for saddles) and its third vector, with the other two held at r²SCAN's bulk lattice. The boundary's energy is the bicrystal's excess over the perfect crystal, on the same k-points in the plane. The work of separation is the energy to part one boundary into two faces in the same repeat, so it has no plastic work and no larger reconstruction. The faces are as the cut leaves them, and may keep part of the boundary. r²SCAN relaxed the faces on a coarser mesh, and their energy is on the bicrystal's. The values in PBEsol and RPBE are single points on r²SCAN's structures, scaled evenly to each method's own bulk volume. The bicrystal's mesh has 32 k-points, a Gaussian smearing of 0.15 eV is extrapolated to none, and the smooth cutoff's middle is 450 eV in r²SCAN, 450 eV in PBEsol and 450 eV in RPBE. The search for lower electronic states was on for these energies.", "search": "Potentials only proposed the structures. 2,656 trials, many with annealing, varied the grains' slide and the boundary's number of atoms, in one coincidence cell alone, at the crystal's own composition. Most ran on the learned potential NEP89, and the learned potential PET-MAD ranked the best. The first two searches, which were independent, ended on the same energy. r²SCAN relaxed 3 candidates, and this is the lowest that ended soundly, or the simplest within 0.003 J/m² plus 0.7% of it. The cut is the weakest that the potential found among 129 flat and wavy ones, with the two weakest compared in r²SCAN.", "lab_check": "Our energies of conducting compounds' boundaries have no lab check, as we found no usable measurement.", "our_tests": "These are of samples from all our crystals. Of 62 boundaries searched again, about three times as long and from other seeds, 4 fell by 3 to 5% in energy and no other by over 1%. In 30, grains 1.7 times as thick changed the energy by 1.3% on average (at most 6.5%), and the excess volume by 0.03 Å (10% of its mean). Relaxing 13 again, with no symmetry and the program's own tolerances and test for saddles, left 12 within 0.5%, while one grain of the other transformed. On six, VASP's r²SCAN was within 3% of our DFT code's in the work of separation, and in the energy within 4%, or 0.003 J/m² for a twin of 0.02.", "doubts": ["Its work of separation is an upper bound, as a larger repeat or a further search may find a weaker cut."], "geometry": {"relation": "The upper grain is the lower one turned by 180° about the boundary's normal.", "disorientation_deg": 46.8, "lower_grain's_directions": {"x": "[-111]", "y": "[1-78]"}, "r²SCAN_lattice_constants_A": [4.087, 4.087, 4.087], "in_series": ["symmetric tilt about [-111], at 46.8° (the tilt angle, which is 0° on (110))"]}, "boundary_energy_J_m2": {"r²SCAN": 1.105, "PBEsol": 1.092, "RPBE": 0.933}, "work_of_separation_J_m2": {"r²SCAN": 2.08, "PBEsol": 2.22, "RPBE": 1.73}, "agreement": "The methods agree on the sign of the boundary's energy, and span 16% of r²SCAN's value. The methods agree on the sign of the work of separation, and span 24% of r²SCAN's value.", "r²SCAN_form": {"about": "A bond joins unlike atoms within 3.61 Å, so any between like atoms go uncounted. An atom is disturbed if its nearest shells, of twelve or more atoms, lie, as a root mean square, over a tenth of the shortest bond from their places in either grain. A hole's radius is the distance from its middle to the nearest nucleus. Counts are for one boundary.", "excess_volume_A3_per_A2": 0.34, "repeat_in_coincidence_cells": 1, "repeat's_area_A2": 102.9, "the_boundary's_plane_is": "a glide plane", "disturbed_atoms_per_nm2": 31.1, "net_bonds_missing_per_nm2": 7.8, "bonds_cut_in_separation_per_nm2": 17.5, "shortest_distances_A": {"bicrystal": {"Al–Al": 2.59, "Al–Sc": 2.76, "Sc–Sc": 3.68}, "bulk": {"Al–Al": 2.89, "Al–Sc": 2.89, "Sc–Sc": 4.09}}, "roomiest_hole's_radius_A": {"bicrystal": 2.4, "bulk": 2.04}}, "r²SCAN_sites": {"about": "The 12 most disturbed of the boundary's unlike sites, and then the bulk's.", "columns": ["element", "height_over_the_boundary_A", "in_each_repeat", "bonds", "shortest_bond_A", "mean_bond_A", "voronoi_volume_A3"], "rows": [["Al", 0.62, 2, 3, 2.76, 2.8, 15.4], ["Al", 0.59, 2, 3, 2.76, 2.81, 17.5], ["Al", 0.61, 2, 4, 2.85, 2.96, 19.4], ["Sc", 0.51, 2, 10, 2.78, 2.87, 18.4], ["Sc", 1.02, 2, 11, 2.76, 2.98, 19.9], ["Al", 1.45, 2, 4, 2.81, 2.87, 17.5], ["Al", 1.59, 2, 4, 2.9, 3.02, 18.8], ["Al", 0.87, 2, 3, 2.9, 3.09, 17.6], ["Al", 1.26, 2, 4, 2.78, 2.83, 16.7], ["Al", 1.5, 2, 3, 2.92, 2.96, 17.8], ["Al", 1.98, 2, 4, 2.98, 3.1, 18.3], ["Sc", 2.3, 2, 11, 2.85, 2.94, 19.2], ["Sc", "bulk", null, 12, 2.89, 2.89, 17.1], ["Al", "bulk", null, 4, 2.89, 2.89, 17.1]]}, "r²SCAN_other_forms": [{"repeat_in_coincidence_cells": 1, "boundary_energy_J_m2": 1.172, "excess_volume_A3_per_A2": 0.4}, {"repeat_in_coincidence_cells": 1, "boundary_energy_J_m2": 1.177, "excess_volume_A3_per_A2": 0.43}], "r²SCAN_structure": {"about": "The relaxed bicrystal, in Cartesian Å. One boundary lies at z = 12.27, and the other at about 0.", "cell": [[7.078, 0.0, 0.0], [2.359, 14.544, 0.0], [0.0, 0.0, 24.538]], "atoms": ["Sc 5.19 5.21 0.51", "Al 2.89 12.27 0.59", "Al 5.20 2.33 0.61", "Al 5.22 8.08 0.62", "Al 3.12 9.65 0.87", "Sc 7.77 14.06 1.02", "Al 3.02 6.86 1.26", "Al 3.00 3.70 1.45", "Al 7.63 11.11 1.50", "Al 2.93 0.95 1.59", "Sc 7.67 8.22 1.91", "Al 5.30 12.67 1.98", "Al 7.58 5.35 2.20", "Sc 0.57 2.48 2.30", "Al 5.34 9.85 2.57", "Al 3.02 14.16 2.72", "Al 5.33 6.86 2.93", "Al 5.29 3.99 3.09", "Sc 2.96 11.31 3.23", "Al 5.31 1.14 3.36", "Al 2.97 8.46 3.52", "Al 7.67 12.85 3.76", "Sc 2.93 5.55 3.79", "Al 2.91 2.64 4.05", "Al 7.68 9.98 4.18", "Sc 5.32 14.34 4.44", "Al 7.66 7.07 4.50", "Al 7.65 4.17 4.75", "Al 5.33 11.52 4.86", "Al 0.59 1.34 5.07", "Sc 5.32 8.63 5.18", "Al 5.29 5.71 5.46", "Al 2.97 13.05 5.49", "Sc 5.28 2.84 5.77", "Al 2.98 10.18 5.87", "Al 2.95 7.27 6.13", "Al 5.31 0.00 6.13", "Al 2.92 4.36 6.40", "Sc 7.70 11.71 6.50", "Al 2.93 1.50 6.78", "Al 7.69 8.83 6.80", "Sc 7.66 5.91 7.09", "Al 5.31 13.21 7.20", "Al 0.57 3.03 7.40", "Al 5.33 10.37 7.52", "Al 5.31 7.48 7.77", "Sc 0.58 0.21 7.83", "Al 5.30 4.57 8.09", "Al 2.98 11.90 8.22", "Sc 2.97 9.00 8.48", "Al 5.31 1.69 8.51", "Al 2.92 6.08 8.75", "Al 7.66 13.40 8.91", "Sc 2.94 3.23 9.03", "Al 7.69 10.55 9.18", "Al 7.65 7.69 9.34", "Al 2.88 0.38 9.55", "Al 7.64 4.69 9.70", "Sc 5.33 12.06 9.96", "Al 5.40 9.19 10.07", "Al 0.60 1.88 10.29", "Sc 5.30 6.33 10.35", "Al 2.97 13.60 10.68", "Al 5.35 3.44 10.77", "Al 2.90 10.84 10.82", "Al 2.88 7.68 11.01", "Sc 5.21 0.49 11.25", "Al 2.78 4.89 11.40", "Al 7.75 6.46 11.65", "Al 7.77 12.22 11.66", "Al 3.01 2.28 11.67", "Sc 7.78 9.33 11.76", "Sc 4.24 9.33 12.78", "Al 6.55 2.28 12.86", "Al 4.23 12.22 12.88", "Al 4.21 6.46 12.89", "Al 6.32 4.89 13.13", "Sc 1.67 0.49 13.29", "Al 6.42 7.68 13.53", "Al 6.44 10.84 13.72", "Al 1.81 3.44 13.77", "Al 6.51 13.60 13.86", "Sc 1.76 6.33 14.18", "Al 4.14 1.88 14.25", "Al 1.86 9.19 14.47", "Sc 8.87 12.06 14.57", "Al 4.10 4.69 14.84", "Al 6.42 0.38 14.99", "Al 4.11 7.69 15.20", "Al 4.15 10.55 15.36", "Sc 6.48 3.23 15.50", "Al 4.12 13.40 15.63", "Al 6.46 6.08 15.79", "Al 1.77 1.69 16.03", "Sc 6.51 9.00 16.06", "Al 6.52 11.90 16.32", "Al 1.76 4.57 16.45", "Sc 4.12 0.21 16.71", "Al 1.77 7.48 16.77", "Al 1.79 10.37 17.02", "Al 4.11 3.03 17.13", "Al 8.85 13.21 17.34", "Sc 4.12 5.91 17.45", "Al 4.15 8.83 17.73", "Al 6.47 1.50 17.76", "Sc 4.16 11.71 18.03", "Al 6.46 4.36 18.14", "Al 6.49 7.27 18.40", "Al 1.77 0.00 18.40", "Al 6.52 10.18 18.67", "Sc 1.74 2.84 18.77", "Al 6.51 13.05 19.05", "Al 1.75 5.71 19.07", "Sc 1.78 8.63 19.36", "Al 4.13 1.34 19.46", "Al 8.87 11.52 19.67", "Al 4.11 4.17 19.78", "Al 4.13 7.07 20.04", "Sc 8.86 14.34 20.10", "Al 4.14 9.98 20.36", "Al 6.45 2.64 20.49", "Sc 6.47 5.55 20.74", "Al 4.13 12.85 20.78", "Al 6.51 8.46 21.02", "Al 1.77 1.14 21.17", "Sc 6.50 11.31 21.30", "Al 1.75 3.99 21.45", "Al 1.79 6.86 21.61", "Al 6.56 14.16 21.82", "Al 1.80 9.85 21.97", "Sc 4.11 2.48 22.23", "Al 4.04 5.35 22.34", "Al 8.84 12.67 22.56", "Sc 4.13 8.22 22.62", "Al 6.47 0.95 22.95", "Al 4.09 11.11 23.04", "Al 6.54 3.70 23.09", "Al 6.56 6.86 23.28", "Sc 4.23 14.06 23.52", "Al 6.66 9.65 23.67", "Al 1.68 8.08 23.92", "Al 1.66 2.33 23.92", "Al 6.43 12.27 23.94", "Sc 1.66 5.21 24.03"]}, "run_times": ["search for the boundary's low forms, on the learned potential NEP89 (in LAMMPS) and the learned potential PET-MAD, 2 runs: 1,473 to 1,597 s each on 16 vCPUs (AMD EPYC).", "r²SCAN relaxation of the bulk, in our DFT code (4 atoms): 14 s on 16 vCPUs (AMD EPYC).", "r²SCAN relaxation of one form of the boundary, with single points of it and of the perfect crystal, in our DFT code, 3 runs (144 atoms): 104 to 212 s each on 32 vCPUs (AMD EPYC, Intel Xeon).", "r²SCAN single points of the bicrystal and the perfect crystal, in our DFT code, 3 runs (144 atoms): 365 to 486 s each on 32 vCPUs (AMD EPYC, Intel Xeon).", "search for the weakest cut, on the learned potential PET-MAD (144 atoms): 115 s on 16 vCPUs (AMD EPYC).", "r²SCAN relaxation and single point of the cleaved cell, in our DFT code, 2 runs (144 atoms): 313 to 447 s each on 32 vCPUs (AMD EPYC).", "PBEsol relaxation of the bulk, in our DFT code (4 atoms): 10 s on 16 vCPUs (AMD EPYC).", "PBEsol single points of the bicrystal and the perfect crystal, in our DFT code (144 atoms): 344 s on 32 vCPUs (Intel Xeon).", "PBEsol single point of the cleaved cell, in our DFT code (144 atoms): 169 s on 32 vCPUs (AMD EPYC).", "RPBE relaxation of the bulk, in our DFT code (4 atoms): 14 s on 16 vCPUs (AMD EPYC).", "RPBE single points of the bicrystal and the perfect crystal, in our DFT code (144 atoms): 310 s on 32 vCPUs (Intel Xeon).", "RPBE single point of the cleaved cell, in our DFT code (144 atoms): 138 s on 32 vCPUs (AMD EPYC)."]}